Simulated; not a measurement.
{"title": "Ge (adatom) + Al (top layer) → Ge (top layer) + Al (adatom), on AlN(10-10)", "sort": "incorporation of an adatom", "process": "epitaxy on AlN from the vapour, or its doping, pretreatment or contamination", "equation": "Ge (adatom) + Al (top layer) → Ge (top layer) + Al (adatom)", "surface": "AlN(10-10): the unreconstructed m-plane. It is clean.", "series": [{"series": "incorporation of an adatom, as the dopant changes (its sublattice: cation sites; crystal: AlN; face: (10-10); cover: none)", "what_changes": "the dopant", "here": "Ge"}, {"series": "incorporation of an adatom, as the crystal changes (dopant: Ge; its sublattice: cation sites; face: (10-10); cover: none)", "what_changes": "the crystal", "here": "AlN"}, {"series": "incorporation of an adatom, as the face changes (dopant: Ge; its sublattice: cation sites; crystal: AlN; cover: none)", "what_changes": "the face", "here": "(10-10)"}], "method": {"slab": "The slab has 6 atomic layers, and was built at the bulk's r²SCAN+rVV10 lattice constants. Its lowest two layers are held, as is the underside's ending of H. The top's reconstruction and cover were chosen, and weren't tested against others. For this record DFT relaxed all but the 48 held atoms of the slab's 113 (Al₄₈GeN₄₈H₁₆), in a periodic cell of 12.42 by 9.95 Å at 90° (1.23 nm²) that is 22.5 Å high.", "dft": "Plane-wave PAW DFT in our DFT code, with a cutoff of 510 eV (around which the plane waves fade out), a 2×2 mesh of k-points shifted from Γ by 0.5 and 0.5 of a step, Gaussian smearing of 0.02 eV and a dipole correction. Structures were converged on r²SCAN+rVV10's own forces, to 0.03 eV/Å unless a doubt says otherwise, by our optimiser, in which a learned potential only chooses the next point. Each energy is then a single point with a search for lower electronic states, magnetic ones included. The values in HSE06-D3(BJ), rev-vdW-DF2, RPBE and ωB97M-V are such single points on r²SCAN+rVV10's structures, and not those methods' own minima or saddles. RPBE has no dispersion term, so can put a state that dispersion binds, as it does a large adsorbed molecule, far too high.", "search": "Where a state's sites or forms were searched, that was done with the potential PET-MAD (PET-MAD-S 1.6, learned from r²SCAN without spin), with D3(BJ) added. DFT relaxed the lowest few, and its lowest is given, passing over any that were seen to have split or swapped atoms. A lower form may exist."}, "known_errors": ["This sort of energy hasn't been checked against measurements.", "On our structures, mostly of non-metals, VASP's single points repeated 133 of r²SCAN+rVV10's barriers to 0.008 eV on average (1% of their mean size), and 159 reaction energies to 0.012 eV (1%). A finer k-mesh moved such values by under 0.01 eV on average (under 1%), and by 0.17 eV at most.", "Energies are electronic ones, extrapolated to no smearing, with no zero-point, thermal or entropy terms and no spin–orbit coupling. They hold for this slab and coverage, and the slab's size wasn't varied for this case."], "values": [{"quantity": "incorporation energy", "definition": "The change in energy as an adatom of Ge and one Al atom of the top layer swap roles, which is negative where that is favoured. Each adatom is in the lowest place that was found near the site, other than those in which it enters the lattice, which can be lower. No path between the two was calculated.", "eV": {"r²SCAN+rVV10": 1.31, "HSE06-D3(BJ)": 1.23, "rev-vdW-DF2": 1.16, "RPBE": 1.22, "ωB97M-V": 1.07}, "agreement": "The slab's 4 methods with dispersion agree on the sign, and span 0.24 eV, or 18% of r²SCAN+rVV10's value. RPBE, without dispersion, has the same sign as r²SCAN+rVV10."}], "notes": ["HSE06-D3(BJ)'s values are less sure, since the program warned of the state “Ge in the top layer, and the Al atom that it displaced as an adatom nearby” (dispersion reference change)."], "states": {"about": "All of these are r²SCAN+rVV10's, unless a key names another method. An atom's number is its place in the cell, and a bonded neighbour is any atom within about 1.3 times the sum of the covalent radii, which at a saddle can be a mere contact. A slab's gap and edges are those of the whole thin slab at its k-points, surface states and underside included, so they aren't the material's own. Those points omit Γ, so they can overstate even the slab's gap, and serve only to compare states. The dipole is the whole cell's, and is positive where its positive end is on top.", "each": [{"state": "Ge as an adatom", "formula": "Al₄₈GeN₄₈H₁₆", "forms_relaxed_by_dft": 3, "bonded_neighbours_Å": {"Ge113": "N6 2.19, N7 2.21, Al27 2.70", "Al2": "N6 1.84, N23 1.85, N22 1.89"}, "bader_charges_e": {"Ge113": 0.09, "Al2": 2.3}, "gap_eV": {"r²SCAN+rVV10": 1.74, "HSE06-D3(BJ)": 2.19}, "band_edges_from_the_vacuum_eV": {"r²SCAN+rVV10": {"highest_filled": -4.44, "lowest_empty": -2.71}, "HSE06-D3(BJ)": {"highest_filled": -4.63, "lowest_empty": -2.44}}, "dipole_e_Å": 0.79, "positions_Å": "Al2 4.78 2.49 13.70; N6 4.75 4.33 13.71; N7 7.66 4.33 13.71; N22 3.16 1.87 12.94; N23 6.21 1.82 12.74; Al27 6.21 4.96 12.76; Ge113 6.19 4.20 15.35"}, {"state": "Ge in the top layer, and the Al atom that it displaced as an adatom nearby", "formula": "Al₄₈GeN₄₈H₁₆", "forms_relaxed_by_dft": 8, "bonded_neighbours_Å": {"Al113": "N14 1.92, Ge2 2.95", "Ge2": "N6 1.85, N22 2.07, N23 2.07, Al113 2.95"}, "bader_charges_e": {"Al113": 0.79, "Ge2": 1.05}, "gap_eV": {"r²SCAN+rVV10": 1.75, "HSE06-D3(BJ)": 2.24}, "band_edges_from_the_vacuum_eV": {"r²SCAN+rVV10": {"highest_filled": -4.78, "lowest_empty": -3.02}, "HSE06-D3(BJ)": {"highest_filled": -5.0, "lowest_empty": -2.76}}, "dipole_e_Å": 0.67, "positions_Å": "Ge2 4.66 2.51 14.08; N6 4.66 4.33 13.70; N14 4.66 -0.63 13.76; N22 3.11 1.86 12.87; N23 6.20 1.86 12.87; Al113 4.65 -0.02 15.58"}]}, "run_times": ["relaxations with the learned potential PET-MAD and D3(BJ), 2 runs (113 atoms): 83 to 127 s each on 8 vCPUs (Intel Xeon).", "r²SCAN+rVV10 relaxation in our DFT code, with the learned potential PET-MAD choosing the steps, 14 runs (113 atoms): 43 to 313 s each on 16 vCPUs (AMD EPYC, Intel Xeon).", "r²SCAN+rVV10 single point in our DFT code, with a search for lower electronic states, 14 runs (113 atoms): 120 to 874 s each on 16 vCPUs (AMD EPYC, Intel Xeon).", "rev-vdW-DF2 single point in our DFT code, with a search for lower electronic states, 2 runs (113 atoms): 45 to 54 s each on 16 vCPUs (AMD EPYC).", "RPBE single point in our DFT code, with a search for lower electronic states, 2 runs (113 atoms): 64 to 178 s each on 16 vCPUs (AMD EPYC).", "HSE06-D3(BJ) single point in our DFT code, with a search for lower electronic states, 2 runs (113 atoms): 343 to 354 s each on 16 vCPUs (AMD EPYC).", "ωB97M-V single point in our DFT code, with a search for lower electronic states, 2 runs (113 atoms): 1,164 to 1,562 s each on 16 vCPUs (AMD EPYC)."]}